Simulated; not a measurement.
{"series": "Adsorption of the dimethylaminosilanes on Si(100)-(2×1), with one OH and one H on each dimer, and every OH on the same side of the row, beyond DFT", "what_changes": "the number of amino groups", "about": "These values are gathered from the members' own records, and the series may have further members that aren't given here. A pair of members is compared in the methods that have both. The methods disagree on it if two put it in opposite orders, each by more than any stated margin, and it's otherwise too close to tell if one is within that margin. Signs are counted likewise. A percentage is null where the mean size is within the margin. Agreement between methods doesn't show that they're right.", "quantities": [{"quantity": "adsorption energy, in eV", "methods_and_checks": ["Plane-wave PAW DFT, with one adsorbate in a periodic slab's cell. A learned potential proposed the poses, r²SCAN+rVV10 relaxed the best, and the other functionals took its lowest structure, which they relaxed again on metals and left as it was elsewhere, so another form may be lower in them. Each value is for the lowest structure found in which the adsorbate stays whole, counted from the clean slab and the free adsorbate, and is negative for binding. A member that reacted in every start, or in effect in its lowest structure, is missing. Reactions weren't searched for and no barrier was calculated, so a member with no remark on a lower product may be only metastable too. Members can also differ in their cell, as each one's coverage shows, and unlike surfaces in their slab's thickness and in how fully they're ended. The methods beyond DFT are single points on r²SCAN+rVV10's structures. The RPA takes the whole slab and PBEsol's orbitals, and rSE adds renormalised single excitations. A CCSD(T)-corrected value is RPA+rSE's on the slab, or failing that r²SCAN+rVV10's, plus CCSD(T)'s difference from it on a capped cluster."], "members": [{"member": "SiH4", "note": "0.8 per nm²; no bond to the surface; counted from a metastable form of the clean slab; in r²SCAN+rVV10 its class is unchecked against measurements; in CCSD(T) its class is unchecked against measurements", "CCSD(T)-corrected": -0.25, "RPA+rSE": -0.28, "RPA": -0.18, "r²SCAN+rVV10": -0.26, "rev-vdW-DF2": -0.25, "RPBE-D3": -0.22, "HSE06-D3": -0.33, "ωB97M-V": -0.32}, {"member": "SiH3(NMe2)", "note": "0.8 per nm²; hydrogen-bonded; counted from a metastable form of the clean slab; in r²SCAN+rVV10 its class is unchecked against measurements; in CCSD(T) its class is unchecked against measurements", "CCSD(T)-corrected": -0.58, "RPA+rSE": -0.65, "RPA": -0.47, "r²SCAN+rVV10": -0.62, "rev-vdW-DF2": -0.62, "RPBE-D3": -0.55, "HSE06-D3": -0.67, "ωB97M-V": -0.64}], "agreement": {"margin": 0.05, "all methods": {"on_each_member's_sign": {"agree": 2, "disagree": 0}, "on_each_pair's_order": {"agree": 1, "disagree": 0}}, "RPA+rSE against CCSD(T)-corrected": {"on_each_member's_sign": {"agree": 2, "disagree": 0}, "on_each_pair's_order": {"agree": 1, "disagree": 0}, "mean_difference": -0.05, "mean_absolute_difference_as_percent_of_the_mean_size": 12.0, "mean_absolute_difference_in_changes_between_members_as_percent_of_their_mean_size": 12.1}, "RPA against CCSD(T)-corrected": {"on_each_member's_sign": {"agree": 2, "disagree": 0}, "on_each_pair's_order": {"agree": 1, "disagree": 0}, "mean_difference": 0.09, "mean_absolute_difference_as_percent_of_the_mean_size": 21.7, "mean_absolute_difference_in_changes_between_members_as_percent_of_their_mean_size": 12.1}, "r²SCAN+rVV10 against CCSD(T)-corrected": {"on_each_member's_sign": {"agree": 2, "disagree": 0}, "on_each_pair's_order": {"agree": 1, "disagree": 0}, "mean_difference": -0.025, "mean_absolute_difference_as_percent_of_the_mean_size": 6.0, "mean_absolute_difference_in_changes_between_members_as_percent_of_their_mean_size": 9.1}, "rev-vdW-DF2 against CCSD(T)-corrected": {"on_each_member's_sign": {"agree": 2, "disagree": 0}, "on_each_pair's_order": {"agree": 1, "disagree": 0}, "mean_difference": -0.02, "mean_absolute_difference_as_percent_of_the_mean_size": 4.8, "mean_absolute_difference_in_changes_between_members_as_percent_of_their_mean_size": 12.1}, "RPBE-D3 against CCSD(T)-corrected": {"on_each_member's_sign": {"agree": 2, "disagree": 0}, "on_each_pair's_order": {"agree": 1, "disagree": 0}, "mean_difference": 0.03, "mean_absolute_difference_as_percent_of_the_mean_size": 7.2, "mean_absolute_difference_in_changes_between_members_as_percent_of_their_mean_size": 0.0}, "HSE06-D3 against CCSD(T)-corrected": {"on_each_member's_sign": {"agree": 2, "disagree": 0}, "on_each_pair's_order": {"agree": 1, "disagree": 0}, "mean_difference": -0.085, "mean_absolute_difference_as_percent_of_the_mean_size": 20.5, "mean_absolute_difference_in_changes_between_members_as_percent_of_their_mean_size": 3.0}, "ωB97M-V against CCSD(T)-corrected": {"on_each_member's_sign": {"agree": 2, "disagree": 0}, "on_each_pair's_order": {"agree": 1, "disagree": 0}, "mean_difference": -0.065, "mean_absolute_difference_as_percent_of_the_mean_size": 15.7, "mean_absolute_difference_in_changes_between_members_as_percent_of_their_mean_size": 3.0}}}]}